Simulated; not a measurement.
{"formula": "Ca11InP9", "space_group": "Iba2", "property": "orbital make-up of the electronic states", "method": {"name": "r²SCAN, with Löwdin's projections of the states", "program": "our DFT code", "known_error": "In our tests on 61 crystals, our DFT code and VASP agreed within 0.05 eV on a centre and 1 point on a share nine times in ten, but another choice of orbitals often changes a share by 10 to 60% of itself, and typically moves a centre by 0.1 eV, or by 0.3 for an early metal's d and 0.7 for a metal's p."}, "notes": ["Our DFT code projects the states on free atoms' orbitals, made orthogonal by Löwdin's method, and our own script averages over energy, so counts and shares are approximate.", "A shell's centre is the mean energy of the middle 80% of its filled states, over all its element's atoms, and its marks are the means around their 10% and 90% points. Its count includes its share of the bonds, so a formally empty shell has one too.", "Energies are from the valence-band top, and states are counted down to −17 eV. A shell may have gaps between its marks, so its centre is a mean and needn't be a level. Weight in a distant band can pull a mark far out, and the centre too.", "The shares of the highest filled and the lowest empty state are means over any states that are degenerate with them. Those within 0.3 eV can differ, since a flatter band nearby can outweigh that state.", "The rest of the states lies in shells that aren't named, such as most elements' outer s, or in no orbital, as between the atoms. Most metals' empty p shells aren't projected on, so their neighbours' counts and shares take in part of that weight.", "The empty d shell of Ca is projected on for the shares, and not for the counts.", "The d shell of Ca is wide enough to take in part of the neighbours' states, so its weight in the filled states can be too high.", "These states are calculated without spin–orbit coupling, which would split In 5p.", "The remaining notes are on the crystal's structure and ground state.", "The gap in r²SCAN is typically 20 to 30% too narrow, by our tests."], "structure": {"cell": {"a": 10.895, "b": 11.769, "c": 15.229}, "sites": [["Ca", "4a", 0, 0, 0], ["Ca", "8c", 0.0806, 0.2786, 0.0202], ["Ca", "8c", 0.0923, 0.2761, 0.335], ["Ca", "8c", 0.1576, 0.1881, 0.6758], ["Ca", "8c", 0.1817, 0.4483, 0.5479], ["Ca", "8c", 0.1845, 0.4487, 0.8065], ["In", "4a", 0, 0, 0.279], ["P", "4b", 0, 0.5, 0.4261], ["P", "8c", 0.0295, 0.4082, 0.1795], ["P", "8c", 0.135, 0.1224, 0.1736], ["P", "8c", 0.1451, 0.139, 0.8632], ["P", "8c", 0.1697, 0.1772, 0.4962]], "relaxed_in": "r²SCAN", "starting_structure": "a guess, made by putting other elements into another crystal's structure, and relaxing or resizing it with learned potentials"}, "values": {"filled_shells": {"In 5s": {"electrons_per_atom": 1.1, "centre_eV": -6.58, "lower_mark_eV": -10.4, "upper_mark_eV": -3.9}, "In 5p": {"electrons_per_atom": 2.1, "centre_eV": null, "lower_mark_eV": null, "upper_mark_eV": -1.4}, "P 3p": {"electrons_per_atom": 4.7, "centre_eV": -1.72, "lower_mark_eV": -3.4, "upper_mark_eV": -0.6}}, "shares_within_0.3_eV_of_the_valence_band_top_percent": {"P 3p": 79, "Ca 3d": 16, "In 5p": 1, "the rest": 4}, "shares_within_0.3_eV_of_the_conduction_band_bottom_percent": {"Ca 3d": 64, "P 3p": 12, "In 5s": 5, "In 5p": 4, "the rest": 15}, "shares_of_the_highest_filled_state_percent": {"P 3p": 85, "Ca 3d": 10, "In 5p": 2, "the rest": 4}, "shares_of_the_lowest_empty_state_percent": {"Ca 3d": 63, "P 3p": 15, "In 5s": 5, "In 5p": 3, "the rest": 13}}, "ground_state": {"method": "r²SCAN", "program": "our DFT code", "energy_above_hull_meV_per_atom": 0, "magnetic_order": "none"}, "notes_on_the_results": {"notes": ["Part of In 5p lies far down, among the s bands, which pull its lower mark down to −9.5 eV, and can pull its centre too, which comes out at −4.69 eV, so neither is given as a value."]}, "run_times": {"this_property": ["Our DFT code, r²SCAN single point with density of states, 2 runs (42 atoms, 3×3×3 k-mesh, 7×7×7 k-mesh for the density of states): 4.3 to 4.7 min each on 16 vCPUs (AMD EPYC).", "Of these, the runs added for the analysis of the shells (methods run: r²SCAN) used 69 vCPU-minutes.", "Of these, the runs added for the analysis of the band edges (methods run: r²SCAN) used 74 vCPU-minutes.", "A calculation may also rest on runs that weren't added for it."]}}